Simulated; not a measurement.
{"formula": "Sn3Te2Cl2", "space_group": "C2/m", "property": "band gap", "method": {"name": "HSE06, without phonons or spin–orbit coupling, but for the values that name the coupling", "program": "dft", "known_error": "In our tests on 27 semiconductors to which it gave under 1 eV, HSE06 missed the measured gap by 0.2 eV on average."}, "notes": ["HSE06's band edges were sought on its k-mesh, at points where the ground state's bands lie at or near their edges, and where its own levels pointed to a narrower gap. So a place that symmetry doesn't fix is usually taken from those bands, and is only rough.", "The change that spin–orbit coupling makes to the gap is from HSE06 made self-consistent with it.", "In our tests on 16 gaps under 4 eV, HSE06 with the coupling was 0.2 eV narrower than measured on average, and it can be 1 eV narrower in an ionic crystal.", "Coordinates of k are in the reciprocal axes of the conventional cell."], "caution": "The crystal's structure or ground state is in some doubt; see the notes after the results.", "values": {"band_gap_eV": 0.39, "gap_type": "indirect", "valence_top_at": "near k = (0.55, 0.01, 0.17)", "conduction_bottom_at": "zone-boundary point k = (1, 0, −0.5)", "least_direct_gap_eV": 1.08, "least_direct_gap_at": "near k = (0.5, 0, 0.19)", "band_gap_with_spin_orbit_eV": 0.29, "least_direct_gap_with_spin_orbit_eV": 0.96}, "structure": {"cell": {"a": 15.903, "b": 4.246, "c": 6.508, "beta": 96.83}, "sites": [["Sn", "2a", 0, 0, 0], ["Sn", "4i", 0.2624, 0, 0.7892], ["Te", "4i", 0.1394, 0, 0.3862], ["Cl", "4i", 0.4106, 0, 0.1609]], "relaxed_in": "r²SCAN+rVV10", "starting_structure": "a guess, made by putting other elements into a known structure and scaling its cell"}, "ground_state": {"method": "r²SCAN+rVV10", "program": "dft", "energy_above_hull_meV_per_atom": 56, "band_gap_eV": 0.17, "band_gap_with_spin_orbit_eV": 0.09, "magnetic_order": "none"}, "notes_on_the_results": {"notes": ["The remaining notes are on the crystal's structure and ground state.", "The crystal's relaxation moved far from the starting structure."]}, "run_times": {"this_property": ["HSE06 single point with band energies, 2 runs (7 atoms): 14 s (25 k-points, bands at 3 k-points) and 26 s (80 k-points, bands at 4 k-points) on 16 vCPUs (Intel Xeon).", "HSE06+SOC single point with band energies (7 atoms, 25 k-points, bands at 3 k-points): 65 s on 16 vCPUs (Intel Xeon).", "Together these used 28 vCPU-minutes."]}}